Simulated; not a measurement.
{"formula": "Fr4ZnP2", "space_group": "R-3m", "property": "effective masses", "method": {"name": "r²SCAN+rVV10 without spin–orbit coupling or phonons, as the bare bands' conductivity masses, averaged over each edge's carriers at 300 K", "program": "The DFT code and BoltzTraP2 26.3.1", "known_error": "In our tests against HSE06 with spin–orbit coupling, r²SCAN's mean masses were 8% off for the electrons of 12 semiconductors and 13% off for the holes of nine, which were mostly too light."}, "notes": ["A carrier's mass is the harmonic mean over directions.", "The distance to the next band is the least at one k-point, among the states within 0.1 eV of the edge.", "Coordinates of k are in the reciprocal axes of the conventional cell.", "The remaining notes are on the crystal's structure and ground state.", "Nearly all the compounds of Fr from which the hull is built are copies of like elements' compounds, so a missing competing phase is likelier than usual."], "caution": "The crystal's structure or ground state is in some doubt; see the notes after the results.", "structure": {"cell": {"a": 6.212, "c": 27.488}, "sites": [["Fr", "6c", 0, 0, 0.2095], ["Fr", "6c", 0, 0, 0.3747], ["Zn", "3a", 0, 0, 0], ["P", "6c", 0, 0, 0.0799]], "relaxed_in": "r²SCAN+rVV10", "starting_structure": "a guess, made by putting other elements into another crystal's structure, with its cell estimated from like compounds, by learned potentials and a fit to DFT's volumes"}, "values": {"electron_mass_mₑ": 0.24, "electron_density_of_states_mass_mₑ": 0.24, "effective_density_of_conduction_states_at_300_K_per_cm3": 2.9e+18, "conduction_bottom_at": "Γ", "distance_to_the_next_conduction_band_eV": 1.41, "hole_mass_mₑ": 1.2, "hole_masses_by_direction_mₑ": {"in the ab plane": 1.1, "along c": 1.2}, "hole_density_of_states_mass_mₑ": 2.3, "effective_density_of_valence_states_at_300_K_per_cm3": 8.7e+19, "valence_top_at": "zone-boundary point k = (0.5, 0, 0.5)", "distance_to_the_next_valence_band_eV": 0.27}, "ground_state": {"method": "r²SCAN+rVV10", "program": "dft", "energy_above_hull_meV_per_atom": 0, "magnetic_order": "none"}, "notes_on_the_results": {"notes": ["The remaining notes are on the crystal's structure and ground state.", "At its size, the gap in r²SCAN+rVV10 is typically 20 to 40% too narrow, by our tests, and can be under half the real one."]}, "run_times": {"this_property": ["r²SCAN+rVV10 single point with band energies, 2 runs (7 atoms, 108 k-points): 40 s (bands at 28 k-points) and 42 s (bands at 50 k-points) on 4 vCPUs (Intel Xeon).", "r²SCAN+rVV10 single point with band energies, 4 runs (7 atoms, 108 k-points): from 24 s (bands at 170 k-points) to 43 s (bands at 320 k-points) on 16 vCPUs (Intel Xeon), summing to 2.2 min.", "BoltzTraP2, band interpolation and Boltzmann transport (7 atoms, 3 bands, 369 irreducible k-points): 12 s on 4 vCPUs (AMD EPYC).", "Together these used 41 vCPU-minutes."]}}